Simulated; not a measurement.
{"title": "Diffusion of Ta through W₂C, as an interstitial", "series": ["Guests in W₂C, between the sites", "Ta in conducting carbides, between the sites"], "method": "Plane-wave PAW DFT in our DFT code, in a neutral periodic cell of the ideal crystal, of fixed size, at 0 K, with no zero-point energy or spin–orbit coupling. The learned potential PET-OMat-S 1.0 proposed starting structures, and gives none of the values. r²SCAN relaxed them with quicker settings: a 2×2×2 k-mesh, a smearing of 0.2 eV, coarser grids, larger cores for a host's late metals, and plane waves that fade out around 390 eV. r²SCAN's energies are single points at those structures, on a 6×6×6 mesh (interpolated from a coarser one) with that cutoff at 390 eV and a search for lower electronic and magnetic states, and are extrapolated from a smearing of 0.1 eV to none. PBEsol, RPBE and optB86b-vdW gave single points on the coarse mesh, with spin only where r²SCAN has moments and with those structures stretched to each one's own lattice, and take r²SCAN's correction for the mesh. Tantalum has 13 valence electrons.", "search": "The potential found 28 forms and tried 111 paths between them. r²SCAN then made 27 relaxations, screened the saddles that could matter by single points, and made 23 climbing-image elastic bands, from bent starts. No saddle's vibrations were calculated. The search lets the guest push out a host atom that stays near, but adds no other defect to the ideal crystal. This is diffusion through the perfect lattice, while in a real film grain boundaries are often much faster.", "definitions": "The migration barrier is the highest saddle of the lowest path found on which the guest can travel without end, over the defect's lowest form. The highest saddle over the guest's own element is the solution energy plus the barrier. The guest comes from body-centred cubic Ta. The host's formation energy takes its carbon from diamond. A relaxation volume is by how much the defect would swell the crystal at a fixed shape (which the bulk modulus also assumes), and directions are on the conventional cell's three axes.", "known_errors": "Interstitials' barriers in compounds haven't been checked against measurements. In tests, a final mesh 1.6 times as dense moved 9 barriers by 0.01 eV on average (0.4% of their size, and 0.03 eV at most), and 21 vacancies' formation energies by 0.03 eV on average (1.4% of their size, and 0.13 eV at most). Cells of twice the size moved 14 barriers by 0.09 eV on average (3.0% of their size, and 0.39 eV at most), and 12 vacancies' formation energies by 0.07 eV on average (2.3% of their size, and 0.29 eV at most). VASP in our DFT code's place moved 7 barriers by 0.01 eV on average (0.3% of their size, and 0.02 eV at most), and 4 vacancies' formation energies by 0.01 eV on average (0.3% of their size, and 0.02 eV at most). The search can miss a lower path or form. Of 53 routes that a test searched again, twice as hard and with other potentials, 4 ended with a saddle or a resting form over 0.1 eV lower, and 2 with one that much higher, by up to 23% of the barrier. ", "host": {"name": "W₂C", "structure": "ε-Fe₂N type, a hexagonal metal with half its octahedral holes filled", "space_group": "P-31m (162)", "r²SCAN lattice constants, Å": [5.226, 5.226, 4.745], "r²SCAN bulk modulus, GPa": 352, "supercell": "108 sites, at least 11.48 Å from their images", "formation energy, eV per atom": {"r²SCAN": -0.03, "PBEsol": -0.08, "RPBE": -0.05, "optB86b-vdW": -0.07}, "r²SCAN mean Bader charges, e": {"W": 0.89, "C": -1.78}, "r²SCAN chemical potentials, in eV from the pure elements'": {"W-rich": {"W": 0.0, "C": -0.08}, "C-rich": {"W": -0.04, "C": 0.0}}}, "values": {"migration barrier, eV": {"r²SCAN": 1.86, "PBEsol": 1.88, "RPBE": 1.8, "optB86b-vdW": 1.8}, "solution energy, eV": {"r²SCAN": 5.27, "PBEsol": 5.37, "RPBE": 5.32, "optB86b-vdW": 5.14}, "highest saddle over the guest's own element, eV": {"r²SCAN": 7.13, "PBEsol": 7.25, "RPBE": 7.12, "optB86b-vdW": 6.94}, "directions": "That barrier is for travel along [0 0 1] or any equivalent.", "migration barrier in all three dimensions, eV": {"r²SCAN": 1.99, "PBEsol": 1.92, "RPBE": 1.85, "optB86b-vdW": 1.85}, "with the guest never resting on a host atom's site": {"lowest such form over the lowest of all, eV": {"r²SCAN": 0.84, "PBEsol": 0.73, "RPBE": 0.78, "optB86b-vdW": 0.74}, "migration barrier from that form, eV": {"r²SCAN": 1.16, "PBEsol": 1.19, "RPBE": 1.07, "optB86b-vdW": 1.11}}, "agreement": "r²SCAN, PBEsol, RPBE and optB86b-vdW put the migration barrier from 1.80 to 1.88 eV, a spread of 4% of r²SCAN's value."}, "rates": {"about": "Each is log₁₀ of a rate in s⁻¹, as ν exp(−E/kT) with that functional's energy. ν is 3.8 THz, the frequency in a sine-shaped well of the limiting hop's r²SCAN height, length and mass. That leaves out the entropy and the number of equivalent hops, which can add two or more decades, and an error of 0.1 eV is 0.75 decades at 400 °C.", "one interstitial's passages over the highest saddle": {"100 °C": {"r²SCAN": -12.5, "PBEsol": -12.9, "RPBE": -11.7, "optB86b-vdW": -11.7}, "400 °C": {"r²SCAN": -1.3, "PBEsol": -1.5, "RPBE": -0.9, "optB86b-vdW": -0.9}, "800 °C": {"r²SCAN": 3.9, "PBEsol": 3.7, "RPBE": 4.2, "optB86b-vdW": 4.1}}}, "the lowest form, in r²SCAN": {"form": "The guest is on a site of W, 0.05 Å from its centre. Empty or shared site: W (4.3 Å from the guest). An atom of W (2.8 Å from the guest) lies off the sites, 2.17 Å from an atom of C. An atom of W (5.1 Å from the guest) lies off the sites, 2.26 Å from an atom of C.", "guest's nearest atoms' distances, Å": {"C": [2.15, 2.15, 2.16], "W": [2.77]}, "guest's Bader charge, e": 1.44, "guest's Bader volume, Å³": 12.5, "guest's moment, μB": 0.0, "relaxation volume, Å³": 18.7, "atoms around the guest (x y z from it, Å)": "C -1.75 0.02 1.24; C 0.90 -1.51 1.24; C 0.95 1.64 -1.02; W 1.24 2.14 1.25; W -0.86 -1.48 -2.31; W -0.79 1.54 -2.36; W 1.73 0.09 -2.36; W -0.88 -1.53 2.41; W -2.62 -1.49 0.06; W 0.02 -3.01 0.06; W -2.70 1.53 0.06; W 2.67 -1.57 0.06; W -1.05 1.51 2.51; W 1.83 -0.16 2.51; W -0.40 3.22 -0.24; W 2.99 1.26 -0.24"}, "the highest saddle, in r²SCAN": {"on a hop in which": "the guest moves 1.37 Å", "guest's nearest atoms' distances, Å": {"C": [2.21, 2.23, 2.81], "W": [2.49, 2.5, 2.55, 2.63, 2.63]}, "guest's Bader charge, e": 0.85, "guest's Bader volume, Å³": 13.2, "guest's moment, μB": 0.0, "relaxation volume, Å³": 20.9, "atoms around the guest (x y z from it, Å)": "C -0.75 0.02 2.08; C 1.77 1.35 -0.15; W 0.37 1.62 -1.86; W 1.44 0.66 1.93; W -0.02 -1.88 -1.72; W -1.90 1.51 1.00; W -1.76 -1.74 0.90; C -0.77 -0.07 -2.70; W -2.50 -0.10 -1.49; W 2.66 -0.08 -1.49; C 1.81 -1.48 2.08; W 0.79 3.05 0.72; W 0.94 -3.04 0.83; C -0.83 -3.17 -0.30"}, "path": {"about": "Energies here are r²SCAN's with the quicker settings, over form A, which is the lowest with the final ones. These hops can be repeated without end, and each round advances the guest by 4.75 Å along [0 0 1] on average.", "forms": {"A": {"energy, eV": 0.0, "form": "The guest is on a site of W, 0.05 Å from its centre. Empty or shared site: W (4.3 Å from the guest). An atom of W (2.8 Å from the guest) lies off the sites, 2.17 Å from an atom of C. An atom of W (5.1 Å from the guest) lies off the sites, 2.26 Å from an atom of C."}, "B": {"energy, eV": 0.21, "form": "The guest is on a site of W, 0.19 Å from its centre. Empty or shared site: W (3.2 Å from the guest). An atom of W (2.7 Å from the guest) lies off the sites, 2.21 Å from an atom of C. An atom of W (3.7 Å from the guest) lies off the sites, 2.24 Å from an atom of C."}, "C": {"energy, eV": 0.56, "form": "The guest is on a site of W, 0.51 Å from its centre. Empty or shared site: W (3.4 Å from the guest). An atom of W (2.5 Å from the guest) lies off the sites, 2.17 Å from an atom of C. An atom of W (4.0 Å from the guest) lies off the sites, 2.25 Å from an atom of C."}, "D": {"energy, eV": 0.82, "form": "The guest lies off the sites, 0.84 Å from the nearest. Empty or shared site: W (0.8 Å from the guest). An atom of W (2.4 Å from the guest) lies off the sites, 2.19 Å from an atom of C."}, "E": {"energy, eV": 1.47, "form": "The guest lies off the sites, 1.7 Å from the nearest. Empty or shared sites: W (1.7 Å from the guest), W (1.7 Å from the guest). An atom of W (2.5 Å from the guest) lies off the sites, 2.04 Å from an atom of C. An atom of W (2.5 Å from the guest) lies off the sites, 2.04 Å from an atom of C."}, "F": {"energy, eV": 0.36, "form": "The guest is on a site of W, 0.16 Å from its centre. Empty or shared sites: W (2.8 Å from the guest), W (3.0 Å from the guest). An atom of W (2.9 Å from the guest) lies off the sites, 2.03 Å from an atom of C. An atom of W (3.1 Å from the guest) lies off the sites, 2.3 Å from an atom of C. An atom of W (3.1 Å from the guest) lies off the sites, 2.04 Å from an atom of C."}, "G": {"energy, eV": 0.39, "form": "The guest is on a site of W, 0.12 Å from its centre. Empty or shared sites: W (2.9 Å from the guest), W (5.1 Å from the guest). An atom of W (3.3 Å from the guest) lies off the sites, 2.04 Å from an atom of C. An atom of W (3.6 Å from the guest) lies off the sites, 2.3 Å from an atom of C. An atom of W (5.5 Å from the guest) lies off the sites, 2.04 Å from an atom of C."}, "H": {"energy, eV": 0.24, "form": "The guest is on a site of W, 0.1 Å from its centre. Empty or shared site: W (3.1 Å from the guest). An atom of W (2.7 Å from the guest) lies off the sites, 2.25 Å from an atom of C. An atom of W (4.3 Å from the guest) lies off the sites, 2.17 Å from an atom of C."}, "I": {"energy, eV": 0.62, "form": "The guest is on a site of W, 0.05 Å from its centre. Empty or shared sites: W (3.1 Å from the guest), W (4.3 Å from the guest). An atom of W (2.7 Å from the guest) lies off the sites, 2.27 Å from an atom of C. An atom of W (3.7 Å from the guest) lies off the sites, 2.04 Å from an atom of C. An atom of W (5.0 Å from the guest) lies off the sites, 2.04 Å from an atom of C."}, "J": {"energy, eV": 1.21, "form": "The guest lies off the sites, 0.74 Å from the nearest. Empty or shared sites: W (0.7 Å from the guest), W (3.4 Å from the guest). An atom of W (2.5 Å from the guest) lies off the sites, 2.26 Å from an atom of C. An atom of W (3.9 Å from the guest) lies off the sites, 2.03 Å from an atom of C."}, "K": {"energy, eV": 0.93, "form": "The guest lies off the sites, 1.6 Å from the nearest. Empty or shared site: W (1.6 Å from the guest). An atom of W (2.4 Å from the guest) lies off the sites, 2.27 Å from an atom of C."}}, "hops": [{"from": "A", "to": "B", "in which": "an atom of W moves 0.64 Å", "top, eV": 0.29}, {"from": "B", "to": "C", "in which": "an atom of W moves 0.67 Å", "top, eV": 0.65}, {"from": "C", "to": "D", "in which": "an atom of W moves 0.72 Å", "top, eV": 0.99}, {"from": "D", "to": "E", "in which": "the guest moves 1.37 Å", "top, eV": 1.86}, {"from": "E", "to": "D", "in which": "the guest moves 1.37 Å", "top, eV": 1.86}, {"from": "D", "to": "C", "in which": "an atom of W moves 0.72 Å", "top, eV": 0.99}, {"from": "C", "to": "B", "in which": "an atom of W moves 0.67 Å", "top, eV": 0.65}, {"from": "B", "to": "F", "in which": "an atom of W moves 1.4 Å", "top, eV": 0.77}, {"from": "F", "to": "G", "in which": "an atom of W moves 1.09 Å", "top, eV": 0.77}, {"from": "G", "to": "H", "in which": "an atom of W moves 1.33 Å", "top, eV": 0.85}, {"from": "H", "to": "I", "in which": "an atom of W moves 1.47 Å", "top, eV": 1.06}, {"from": "I", "to": "J", "in which": "an atom of W moves 1.09 Å", "top, eV": 1.34}, {"from": "J", "to": "K", "in which": "the guest moves 1.94 Å and an atom of W moves 1.74 Å", "top, eV": 1.66}, {"from": "K", "to": "J", "in which": "an atom of W moves 1.76 Å and the guest moves 1.45 Å", "top, eV": 1.67}, {"from": "J", "to": "I", "in which": "an atom of W moves 1.09 Å", "top, eV": 1.34}, {"from": "I", "to": "H", "in which": "an atom of W moves 1.47 Å", "top, eV": 1.06}, {"from": "H", "to": "G", "in which": "an atom of W moves 1.33 Å", "top, eV": 0.85}, {"from": "G", "to": "F", "in which": "an atom of W moves 1.09 Å", "top, eV": 0.77}, {"from": "F", "to": "B", "in which": "an atom of W moves 1.4 Å", "top, eV": 0.77}, {"from": "B", "to": "A", "in which": "an atom of W moves 0.64 Å", "top, eV": 0.29}]}, "run_times": ["r²SCAN relaxation of the perfect supercell, in our DFT code (108 atoms): 67 s on 16 vCPUs (AMD EPYC).", "r²SCAN single points at the full cutoff, on the fine mesh with a search for lower electronic states, and on the coarse mesh, in our DFT code, 6 runs (108 to 109 atoms): 341 to 777 s each on 32 vCPUs (AMD EPYC, Intel Xeon).", "single points in PBEsol, RPBE, optB86b-vdW, in our DFT code, 2 runs (108 to 109 atoms): 149 to 564 s each on 8 vCPUs (AMD EPYC, Intel Xeon).", "relaxations of a reference crystal or molecule in each functional, in our DFT code, 8 runs (1 to 9 atoms): 4 to 70 s each on 8 vCPUs (AMD EPYC).", "a search for forms and paths with the learned potential PET-OMat-S 1.0, which only proposes structures, 2 runs (109 atoms): 1,070 to 1,205 s each on 8 vCPUs (AMD EPYC).", "a stretch of the search for the lowest path, which is many r²SCAN relaxations and elastic bands, in our DFT code, 5 runs (109 atoms): 1,694 to 3,807 s each on 16 vCPUs (AMD EPYC, Intel Xeon)."]}